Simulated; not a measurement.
{"series": "Wet etching by water, helped by NH₄⁺, with 3 further water molecules: Si–NH₂, with NH₂ or NHSiH₃ on the centre", "what_changes": "the number of NHSiH₃ groups on the centre", "about": "These values are gathered from the members' own records, and the series may have further members that aren't given here. A pair of members is compared in the methods that have both. The methods disagree on it if two put it in opposite orders, each by more than any stated margin, and it's otherwise too close to tell if one is within that margin. Signs are counted likewise. A percentage is null where the mean size is within the margin. Agreement between methods doesn't show that they're right.", "quantities": [{"quantity": "the free-energy barrier at 25 °C, in kJ/mol, as the largest rise from the separate reactants, their complex or an intermediate", "methods_and_checks": ["Each cluster is a free molecule, whose name gives the bond that breaks after a dash, or as atoms 1 and 2 of its SMILES, and one step's rate isn't a film's etch rate. The functionals' values are def2-TZVPD single points by PySCF 2.15.1, in SMD water unless another continuum is named, on B3LYP-D4's structures, which a learned potential proposed, and with B3LYP-D4's vibrations. Any CCSD(T) is Psi4 1.11's DLPNO, with MP2's correction to the basis limit and ωB97M-V's solvation. The separate reactants are the cluster alone, and the etchant with its waters, each at 1 mol/L but for water, which is pure. Every method's barrier is along the path whose top is the lowest found by ωB97M-V, though it may start from a minimum beside that path, and every method's highest free energy is on that same path, which needn't be the lowest by the other methods. These calculations missed their check against measurements. ωB97M-V's barriers are 13 kJ/mol (17%) off on average for molecules in water, and order 49 of 53 clearly different pairs rightly, but its differences are about as far off as the measured ones are large. Against films' etch rates it's 27 kJ/mol (30%) off for Si, Ge and their compounds, and 44 (54%) too low for metals' oxides. It orders only 24 of 35 clear pairs of films rightly, and wrongly makes nitride faster than silica in dilute HF, and Ge slower than Si in H₂O₂.", "Water's own path also runs in such a bath, so a barrier above water's doesn't mean that this etchant slows the step."], "members": [{"member": "Si(NH₂)₃–NH₂", "note": "Associative.", "ωB97M-V": 49.8, "PBE0-D3(BJ)": 41.6, "r²SCAN-D4": 36.1, "LC-ωPBE-D3(BJ)": 50.1, "ωB97M-V in C-PCM": 57.8}, {"member": "Si(NHSiH₃)₃–NH₂", "note": "Associative. Its record lists a doubt.", "ωB97M-V": 64.9, "PBE0-D3(BJ)": 62.4, "r²SCAN-D4": 57.0, "LC-ωPBE-D3(BJ)": 64.9, "ωB97M-V in C-PCM": 70.5}], "agreement": {"margin": 4.0, "all methods": {"on_each_member's_sign": {"agree": 2, "disagree": 0}, "on_each_pair's_order": {"agree": 1, "disagree": 0}}, "PBE0-D3(BJ) against ωB97M-V": {"on_each_member's_sign": {"agree": 2, "disagree": 0}, "on_each_pair's_order": {"agree": 1, "disagree": 0}, "mean_difference": -5.35, "mean_absolute_difference_as_percent_of_the_mean_size": 9.3, "mean_absolute_difference_in_changes_between_members_as_percent_of_their_mean_size": 37.7}, "r²SCAN-D4 against ωB97M-V": {"on_each_member's_sign": {"agree": 2, "disagree": 0}, "on_each_pair's_order": {"agree": 1, "disagree": 0}, "mean_difference": -10.8, "mean_absolute_difference_as_percent_of_the_mean_size": 18.8, "mean_absolute_difference_in_changes_between_members_as_percent_of_their_mean_size": 38.4}, "LC-ωPBE-D3(BJ) against ωB97M-V": {"on_each_member's_sign": {"agree": 2, "disagree": 0}, "on_each_pair's_order": {"agree": 1, "disagree": 0}, "mean_difference": 0.15, "mean_absolute_difference_as_percent_of_the_mean_size": 0.3, "mean_absolute_difference_in_changes_between_members_as_percent_of_their_mean_size": 2.0}, "ωB97M-V in C-PCM against ωB97M-V": {"on_each_member's_sign": {"agree": 2, "disagree": 0}, "on_each_pair's_order": {"agree": 1, "disagree": 0}, "mean_difference": 6.8, "mean_absolute_difference_as_percent_of_the_mean_size": 11.9, "mean_absolute_difference_in_changes_between_members_as_percent_of_their_mean_size": 15.9}}}, {"quantity": "the path's highest free energy above the separate reactants at 25 °C, in kJ/mol", "methods_and_checks": ["Each cluster is a free molecule, whose name gives the bond that breaks after a dash, or as atoms 1 and 2 of its SMILES, and one step's rate isn't a film's etch rate. The functionals' values are def2-TZVPD single points by PySCF 2.15.1, in SMD water unless another continuum is named, on B3LYP-D4's structures, which a learned potential proposed, and with B3LYP-D4's vibrations. Any CCSD(T) is Psi4 1.11's DLPNO, with MP2's correction to the basis limit and ωB97M-V's solvation. The separate reactants are the cluster alone, and the etchant with its waters, each at 1 mol/L but for water, which is pure. Every method's barrier is along the path whose top is the lowest found by ωB97M-V, though it may start from a minimum beside that path, and every method's highest free energy is on that same path, which needn't be the lowest by the other methods. These calculations missed their check against measurements. ωB97M-V's barriers are 13 kJ/mol (17%) off on average for molecules in water, and order 49 of 53 clearly different pairs rightly, but its differences are about as far off as the measured ones are large. Against films' etch rates it's 27 kJ/mol (30%) off for Si, Ge and their compounds, and 44 (54%) too low for metals' oxides. It orders only 24 of 35 clear pairs of films rightly, and wrongly makes nitride faster than silica in dilute HF, and Ge slower than Si in H₂O₂.", "Water's own path also runs in such a bath, so a barrier above water's doesn't mean that this etchant slows the step."], "members": [{"member": "Si(NH₂)₃–NH₂", "ωB97M-V": 49.8, "PBE0-D3(BJ)": 41.6, "r²SCAN-D4": 36.0, "LC-ωPBE-D3(BJ)": 50.1, "ωB97M-V in C-PCM": 57.8}, {"member": "Si(NHSiH₃)₃–NH₂", "ωB97M-V": 64.9, "PBE0-D3(BJ)": 62.4, "r²SCAN-D4": 57.0, "LC-ωPBE-D3(BJ)": 64.9, "ωB97M-V in C-PCM": 70.5}], "agreement": {"margin": 4.0, "all methods": {"on_each_member's_sign": {"agree": 2, "disagree": 0}, "on_each_pair's_order": {"agree": 1, "disagree": 0}}, "PBE0-D3(BJ) against ωB97M-V": {"on_each_member's_sign": {"agree": 2, "disagree": 0}, "on_each_pair's_order": {"agree": 1, "disagree": 0}, "mean_difference": -5.35, "mean_absolute_difference_as_percent_of_the_mean_size": 9.3, "mean_absolute_difference_in_changes_between_members_as_percent_of_their_mean_size": 37.7}, "r²SCAN-D4 against ωB97M-V": {"on_each_member's_sign": {"agree": 2, "disagree": 0}, "on_each_pair's_order": {"agree": 1, "disagree": 0}, "mean_difference": -10.9, "mean_absolute_difference_as_percent_of_the_mean_size": 18.9, "mean_absolute_difference_in_changes_between_members_as_percent_of_their_mean_size": 39.1}, "LC-ωPBE-D3(BJ) against ωB97M-V": {"on_each_member's_sign": {"agree": 2, "disagree": 0}, "on_each_pair's_order": {"agree": 1, "disagree": 0}, "mean_difference": 0.15, "mean_absolute_difference_as_percent_of_the_mean_size": 0.3, "mean_absolute_difference_in_changes_between_members_as_percent_of_their_mean_size": 2.0}, "ωB97M-V in C-PCM against ωB97M-V": {"on_each_member's_sign": {"agree": 2, "disagree": 0}, "on_each_pair's_order": {"agree": 1, "disagree": 0}, "mean_difference": 6.8, "mean_absolute_difference_as_percent_of_the_mean_size": 11.9, "mean_absolute_difference_in_changes_between_members_as_percent_of_their_mean_size": 15.9}}}]}